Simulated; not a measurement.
{"subject": "Diffusion of O as an interstitial along the coincidence interface of Si-terminated CoSi2(111) with Ta-terminated WC-type TaN(0001)", "series": ["Interstitials diffusing along the coincidence interface of Si-terminated CoSi2(111) with Ta-terminated WC-type TaN(0001), in which the moving element changes", "Diffusion of O as an interstitial along interfaces of CoSi2 (fluorite), in which the liner or cap changes"], "method": "Plane-wave PAW r²SCAN, at a cutoff of 540 eV, with no spin–orbit coupling, zero-point energy, tunnelling or entropy. The periodic cell has 189 sites and one defect, 9.9 Å from its images. Its size is fixed, as are the atoms at its second interface, 15.5 Å away through the CoSi2 and 11.0 Å on the other side. The perfect crystal's cell has 96 sites, and meshes that are about as dense. A learned potential proposed the defect's forms and the hops between them, some of several atoms at once, from 4.5 Å into the CoSi2, where heights are negative, to 1.0 Å beyond the interface. The guest wasn't tried on the sites of the TaN or inside that, where it may lie lower. An optimiser of ours then relaxed on r²SCAN's forces the forms that might be lowest, and the forms and saddles of the lowest routes, aiming at 0.03 eV/Å, on 4 k-points and with a Gaussian smearing of 0.25 eV. Those runs had no spin. Hops in which atoms pass from site to site in a ring round the cell, or that take an antisite about half its width from the rest of the defect, were left out. Each relaxed hop was traced from end to end, in steps that move no atom by more than about 1 Å, so a short one may have no points but its ends and its top. No frequencies were calculated. Each energy is a single point on 24 k-points, with a search for lower electronic states, extrapolated from a smearing of 0.15 eV. There the program solves a few k-points and interpolates to the rest, and the search's trials take a coarser mesh. The other methods are such single points on r²SCAN's deciding structures, on 24 k-points, scaled to their own volume of CoSi2: PBEsol (510 eV, lengths × 0.9993) and RPBE (510 eV, lengths × 1.0144). Lengths, charges and moments are r²SCAN's. A route is a chain of hops that carries O on without end, at least partly along the named direction, and its migration barrier is its highest point over that defect's lowest form. Each migration barrier counts from the lowest state in its own cell, so where the interface binds the mover it can have a higher one than the crystal and still carry more.", "known_errors": "In random cases without a gap, a second search, twice as hard and on another potential, changed the easiest direction's value by 0.03 eV on average (2% of the mean value), and by over 0.1 eV in 4 of 32, and the other direction's by 0.02 eV on average (1% of the mean value), and by over 0.1 eV in 3 of 32. In tests, mostly of metals' grain boundaries, a new search in a cell of about twice the area changed the easiest direction's value by 0.15 eV on average (8% of the mean value), and by over 0.1 eV in 7 of 12, and the other direction's by 0.13 eV on average (6% of the mean value), and by over 0.1 eV in 3 of 11. One ordered boundary or interface at 0 K isn't a real one, which is more disordered and has many routes. ", "lab_check": "This sort missed its lab check, of activation energies along wires' interfaces. Differences between liners or caps were off by 0.39 eV, or 128% of their measured size. Real liners and caps are often amorphous, and ours are crystals.", "clean_interface": {"method": "r²SCAN", "surface_cells_of_wire_and_partner": [7, 12], "angle_between_their_shortest_lattice_vectors_deg": 10.9, "wire_strain_percent": 0, "partner_principal_strains_percent": [-2.2, -2.2], "wire_thickness_A": 15.5, "partner_thickness_A": 11.0, "wire_atoms_in_a_full_layer": 21, "wire_atoms_added_at_the_interface": 0, "wires_outer_layers": [{"atoms": 21, "spacing_from_the_partners_first_layer_A": 2.78}], "pairs_across_the_interface": {"Co-N": {"shortest_A": 3.96}, "Co-Ta": {"shortest_A": 2.75, "within_3.55_A": {"pairs_per_nm2": 21.0, "mean_A": 3.06}}, "Si-N": {"shortest_A": 3.57}, "Si-Ta": {"shortest_A": 2.42, "within_3.37_A": {"pairs_per_nm2": 25.7, "mean_A": 2.79}}}, "a_layer_of_the_wire": "It has 3 planes, over which its values are means. The outermost plane is 2.15 Å from the partner's first layer.", "work_of_separation_J_m2": 3.88, "work_of_parting_one_layer_within_the_wire_J_m2": 2.96, "found_by": "learned potentials' searches over translations and the number of the wire's formula units, with the lowest forms relaxed in r²SCAN. The orientation and termination were chosen, and the interface was kept sharp."}, "doubts": ["Some of these results are doubtful; see the notes after them."], "in_the_perfect_crystal": [{"defect": "O as an interstitial", "searched": {"PET-MAD": {"starts": 23, "forms": 3, "paths": 81}, "r²SCAN": {"forms": 1, "paths": 3, "further_tops_looked_at": 1}}, "forms": [{"form": "A", "O": {"neighbours_A": {"Si": [1.65, 1.65], "Co": [1.97, 1.98]}, "next_atom_beyond_those_A": 3.02, "Voronoi_volume_A3": 10.4, "Bader_charge_e": -1.7}, "over_the_lowest_form_eV": {"r²SCAN": 0.0}}], "main_hops": [{"hop": 1, "between_forms": ["A", "A"], "atoms_that_move_A": [["O", 1.88]], "O_at_the_top": {"neighbours_A": {"Si": [1.68, 2.01, 2.02], "Co": [1.84]}, "next_atom_beyond_those_A": 2.68, "Voronoi_volume_A3": 10.2, "Bader_charge_e": -1.59}, "top_over_its_two_ends_eV": {"r²SCAN": [1.15, 1.15]}, "top_over_the_lowest_form_eV": {"r²SCAN": 1.15}}], "lowest_route_in_any_direction": {"hops_in_a_repeat": 2, "repeat_A": 3.76, "highest_hop": 1, "migration_barrier_eV": {"r²SCAN": 1.15, "PBEsol": 0.89, "RPBE": 0.88}}}], "at_the_interface": [{"defect": "O as an interstitial", "searched": {"PET-MAD": {"starts": 207, "forms": 115, "paths": 455}, "r²SCAN": {"forms": 18, "paths": 8, "further_tops_looked_at": 10}}, "forms": [{"form": "A", "O": {"height_A": 0.01, "neighbours_A": {"Si": [1.8], "Ta": [2.01, 2.04, 2.05]}, "next_atom_beyond_those_A": 2.52, "Voronoi_volume_A3": 10.5, "Bader_charge_e": -1.46}, "over_the_lowest_form_eV": {"r²SCAN": 0.0}}, {"form": "B", "O": {"height_A": -0.01, "neighbours_A": {"Si": [1.83], "Ta": [2.02, 2.05, 2.07]}, "next_atom_beyond_those_A": 2.39, "Voronoi_volume_A3": 10.4, "Bader_charge_e": -1.45}, "over_the_lowest_form_eV": {"r²SCAN": 0.04}}, {"form": "C", "O": {"height_A": -0.08, "neighbours_A": {"Si": [1.73], "Ta": [2.04, 2.05, 2.13], "Co": [2.12]}, "next_atom_beyond_those_A": 2.65, "Voronoi_volume_A3": 10.0, "Bader_charge_e": -1.5}, "over_the_lowest_form_eV": {"r²SCAN": 0.09}}, {"form": "D", "O": {"height_A": -0.03, "neighbours_A": {"Si": [1.71], "Ta": [2.02, 2.05, 2.07]}, "next_atom_beyond_those_A": 2.33, "Voronoi_volume_A3": 10.3, "Bader_charge_e": -1.5}, "over_the_lowest_form_eV": {"r²SCAN": 0.22}}, {"form": "E", "O": {"height_A": -0.06, "neighbours_A": {"Si": [1.72], "Ta": [2.03, 2.04, 2.12], "Co": [2.21]}, "next_atom_beyond_those_A": 2.63, "Voronoi_volume_A3": 10.1, "Bader_charge_e": -1.51}, "over_the_lowest_form_eV": {"r²SCAN": 0.25}}, {"form": "F", "O": {"height_A": 0.07, "neighbours_A": {"Co": [1.95], "Ta": [1.99, 2.01, 2.03]}, "next_atom_beyond_those_A": 2.5, "Voronoi_volume_A3": 10.1, "Bader_charge_e": -1.26}, "atoms_between_sites": ["Co", "O", "Si"], "host_atoms_well_off_their_sites": 2, "over_the_lowest_form_eV": {"r²SCAN": 0.55}}, {"form": "G", "O": {"height_A": -0.04, "neighbours_A": {"Si": [1.95], "Co": [2.0], "Ta": [2.06, 2.06, 2.11]}, "next_atom_beyond_those_A": 2.73, "Voronoi_volume_A3": 10.7, "Bader_charge_e": -1.45}, "over_the_lowest_form_eV": {"r²SCAN": 0.57}}, {"form": "H", "O": {"height_A": 0.4, "neighbours_A": {"Ta": [1.9, 1.93, 1.95]}, "next_atom_beyond_those_A": 2.48, "Voronoi_volume_A3": 10.4, "Bader_charge_e": -1.29}, "over_the_lowest_form_eV": {"r²SCAN": 0.63}}, {"form": "I", "O": {"height_A": 0.41, "neighbours_A": {"Ta": [1.89, 1.94, 1.96]}, "next_atom_beyond_those_A": 2.39, "Voronoi_volume_A3": 10.5, "Bader_charge_e": -1.29}, "over_the_lowest_form_eV": {"r²SCAN": 0.74}}], "main_hops": [{"hop": 1, "between_forms": ["H", "D"], "atoms_that_move_A": [["O", 1.74]], "O_at_the_top": {"height_A": -0.17, "neighbours_A": {"Si": [1.82], "Ta": [1.99, 2.04], "Co": [1.99]}, "next_atom_beyond_those_A": 2.6, "Voronoi_volume_A3": 10.3, "Bader_charge_e": -1.47}, "top_over_its_two_ends_eV": {"r²SCAN": [1.22, 1.63]}, "top_over_the_lowest_form_eV": {"r²SCAN": 1.85}}, {"hop": 2, "between_forms": ["H", "E"], "atoms_that_move_A": [["O", 1.75]], "O_at_the_top": {"height_A": 0.21, "neighbours_A": {"Ta": [1.89, 1.91]}, "next_atom_beyond_those_A": 2.43, "Voronoi_volume_A3": 10.7, "Bader_charge_e": -1.24}, "top_over_its_two_ends_eV": {"r²SCAN": [1.27, 1.66]}, "top_over_the_lowest_form_eV": {"r²SCAN": 1.9}}, {"hop": 3, "between_forms": ["I", "D"], "atoms_that_move_A": [["O", 1.72]], "O_at_the_top": {"height_A": -0.13, "neighbours_A": {"Si": [1.95], "Ta": [1.95, 2.02], "Co": [1.97]}, "next_atom_beyond_those_A": 2.6, "Voronoi_volume_A3": 10.3, "Bader_charge_e": -1.39}, "top_over_its_two_ends_eV": {"r²SCAN": [1.17, 1.68]}, "top_over_the_lowest_form_eV": {"r²SCAN": 1.9}}, {"hop": 4, "between_forms": ["F", "G"], "atoms_that_move_A": [["O", 1.77], ["Si", 1.02], ["Co", 0.94], ["Si", 0.86]], "O_at_the_top": {"height_A": -0.16, "neighbours_A": {"Si": [1.89], "Co": [1.9], "Ta": [1.96, 2.08]}, "next_atom_beyond_those_A": 2.63, "Voronoi_volume_A3": 10.9, "Bader_charge_e": -1.43}, "top_over_its_two_ends_eV": {"r²SCAN": [1.37, 1.34]}, "top_over_the_lowest_form_eV": {"r²SCAN": 1.92}}], "lowest_route_along_[-101]": {"highest_hop": 4, "migration_barrier_eV": {"r²SCAN": 1.92, "PBEsol": 1.81, "RPBE": 1.76}}, "lowest_route_along_[1-21]": {"highest_hop": 4, "migration_barrier_eV": {"r²SCAN": 1.92, "PBEsol": 1.81, "RPBE": 1.76}}}], "result": {"in the perfect crystal": {"migration_barrier_eV": {"r²SCAN": 1.15, "PBEsol": 0.89, "RPBE": 0.88}}, "along [-101]": {"migration_barrier_eV": {"r²SCAN": 1.92, "PBEsol": 1.81, "RPBE": 1.76}}, "along [1-21]": {"migration_barrier_eV": {"r²SCAN": 1.92, "PBEsol": 1.81, "RPBE": 1.76}}, "segregation_energy_eV_negative_if_bound": {"r²SCAN": -1.56, "PBEsol": -1.64, "RPBE": -1.48}, "easiest_top_over_the_lowest_state_in_the_perfect_crystal_eV": {"r²SCAN": 0.36, "PBEsol": 0.17, "RPBE": 0.29}, "easiest_direction_less_the_perfect_crystal_eV": {"r²SCAN": 0.77, "PBEsol": 0.92, "RPBE": 0.88}, "agreement": "The methods agree on the sign. In r²SCAN, PBEsol and RPBE the migration barrier is higher along the interface. They span 0.15 eV, or 16% of the largest.", "with_the_segregation_energy_counted": {"about": "That difference plus the segregation energy is the change in the activation energy of the flux that this defect carries, while it's dilute and in equilibrium with the perfect crystal. A strongly bound one soon fills its sites, and then gains less. Another defect may carry more.", "easiest_direction_less_the_perfect_crystal_eV": {"r²SCAN": -0.79, "PBEsol": -0.73, "RPBE": -0.6}, "agreement": "The methods agree on the sign. In r²SCAN, PBEsol and RPBE that flux has a lower activation energy along the interface. They span 0.19 eV, or 24% of the largest."}, "log10_rates": {"about": "The common logarithm of (kT/h) exp(−E/kT), per second, with that migration barrier as E. The prefactor is assumed, and entropies and correlation are left out, so it may be off by a few powers of ten. It's for a defect that is already there.", "at_100_C": {"easiest direction": {"r²SCAN": -13.0, "PBEsol": -11.6, "RPBE": -10.9, "spread": 2.1}, "perfect crystal": {"r²SCAN": -2.6, "PBEsol": 0.9, "RPBE": 1.0, "spread": 3.6}}, "at_400_C": {"easiest direction": {"r²SCAN": -1.2, "PBEsol": -0.4, "RPBE": -0.0, "spread": 1.2}, "perfect crystal": {"r²SCAN": 4.5, "PBEsol": 6.5, "RPBE": 6.6, "spread": 2.1}}}}, "structures": {"of": "O as an interstitial, at the interface, relaxed in r²SCAN", "cell_A": [[9.3964, 3.255, 0.0], [-7.5171, 6.51, 0.0], [-0.1639, 0.9145, 26.5371]], "interface_at_z_A": 13.27, "symbols": "Si Si Si Si Si Si Si Co Co Co Co Co Co Co Si Si Si Si Si Si Si N N N N N N N N N N N N Ta Ta Ta Ta Ta Ta Ta Ta Ta Ta Ta Ta Si Si Si Si Si Si Si Co Co Co Co Co Co Co Si Si Si Si Si Si Si Si Si Si Si Si Si Si Co Co Co Co Co Co Co Si Si Si Si Si Si Si Si Si Si Si Si Si Si Co Co Co Co Co Co Co Si Si Si Si Si Si Si Si Si Si Si Si Si Si Co Co Co Co Co Co Co Si Si Si Si Si Si Si Ta Ta Ta Ta Ta Ta Ta Ta Ta Ta Ta Ta N N N N N N N N N N N N Ta Ta Ta Ta Ta Ta Ta Ta Ta Ta Ta Ta N N N N N N N N N N N N Ta Ta Ta Ta Ta Ta Ta Ta Ta Ta Ta Ta O", "lowest_form_A": [[1.67, 10.32, 25.23], [-2.22, 3.85, 25.54], [-4.14, 7.26, 25.21], [1.7, 3.81, 25.21], [-0.37, 7.23, 25.24], [5.19, 3.73, 25.2], [3.33, 7.01, 25.23], [-0.28, 9.35, 25.7], [5.3, 6.03, 25.63], [-5.94, 5.94, 25.7], [-0.35, 2.76, 25.63], [-2.2, 6.02, 25.65], [3.42, 2.76, 26.13], [1.46, 6.03, 25.7], [7.32, 3.99, 0.1], [-3.95, 4.06, 0.1], [1.69, 0.74, 0.13], [-0.13, 4.01, 0.1], [-2.02, 7.27, 0.14], [3.58, 4.04, 0.13], [1.71, 7.27, 0.1], [3.73, 4.38, 21.62], [-0.01, 7.63, 21.68], [0.94, 4.9, 21.61], [1.87, 2.2, 21.62], [-2.83, 8.19, 21.63], [-1.88, 5.46, 21.58], [-0.97, 2.74, 21.58], [-4.71, 6.03, 21.6], [5.61, 6.57, 21.57], [6.53, 3.84, 21.6], [1.85, 9.8, 21.67], [2.8, 7.1, 21.67], [5.26, 4.99, 23.02], [1.55, 8.18, 23.33], [2.44, 5.46, 23.11], [3.42, 2.76, 23.17], [-1.25, 8.77, 23.11], [-0.32, 5.97, 23.08], [0.57, 3.22, 23.02], [-3.07, 6.56, 23.03], [-2.21, 3.84, 23.08], [8.09, 4.4, 23.07], [-5.94, 7.06, 23.11], [4.4, 7.66, 23.07], [-5.83, 5.11, 1.58], [-0.2, 1.85, 1.57], [-2.06, 5.12, 1.58], [3.56, 1.87, 1.79], [1.68, 5.12, 1.58], [-0.19, 8.38, 1.58], [5.44, 5.13, 1.57], [1.68, 7.29, 2.35], [7.32, 4.04, 2.34], [-3.95, 4.04, 2.34], [1.65, 0.76, 2.37], [-0.2, 4.03, 2.34], [-2.04, 7.27, 2.38], [3.56, 4.08, 2.38], [1.65, 9.45, 3.14], [-2.08, 2.95, 3.14], [-3.96, 6.2, 3.14], [1.66, 2.95, 3.14], [-0.18, 6.19, 3.15], [5.44, 2.96, 3.14], [3.56, 6.23, 3.15], [-3.99, 4.05, 4.66], [-5.87, 7.31, 4.67], [-0.24, 4.05, 4.66], [-2.1, 7.31, 4.68], [3.52, 4.06, 4.68], [1.64, 7.3, 4.66], [7.29, 4.06, 4.65], [3.52, 6.22, 5.44], [1.64, 9.48, 5.43], [-2.12, 2.97, 5.44], [-3.98, 6.23, 5.42], [1.64, 2.97, 5.43], [-0.24, 6.21, 5.44], [5.41, 2.98, 5.42], [3.53, 8.4, 6.16], [-0.24, 1.89, 6.2], [-2.12, 5.14, 6.22], [3.52, 1.89, 6.17], [1.64, 5.14, 6.21], [-0.24, 8.4, 6.17], [5.4, 5.15, 6.22], [-2.17, 2.99, 7.73], [-3.99, 6.26, 7.71], [1.58, 2.99, 7.71], [-0.27, 6.23, 7.74], [5.38, 3.01, 7.7], [3.5, 6.21, 7.72], [1.62, 9.51, 7.71], [5.36, 5.16, 8.56], [3.54, 8.39, 8.45], [-0.32, 1.93, 8.53], [-2.15, 5.14, 8.55], [3.49, 1.96, 8.45], [1.61, 5.13, 8.53], [-0.28, 8.42, 8.46], [-4.01, 4.06, 9.32], [-5.9, 7.32, 9.1], [-0.28, 4.09, 9.34], [-2.18, 7.34, 9.23], [3.48, 4.09, 9.33], [1.62, 7.34, 9.13], [7.23, 4.06, 9.3], [-0.31, 1.92, 10.78], [-2.21, 5.14, 10.81], [3.42, 1.96, 10.7], [1.6, 5.16, 10.8], [-0.34, 8.45, 10.68], [5.34, 5.16, 10.83], [3.54, 8.41, 10.69], [7.16, 3.96, 11.78], [-3.93, 4.0, 11.86], [-5.95, 7.34, 11.31], [-0.27, 4.16, 11.85], [-2.32, 7.32, 11.54], [3.44, 4.18, 11.83], [1.62, 7.38, 11.34], [-2.06, 2.81, 12.21], [-4.27, 6.26, 12.22], [1.64, 2.86, 12.23], [-0.36, 6.37, 11.9], [5.21, 2.96, 12.14], [3.45, 6.4, 12.18], [1.71, 9.56, 12.2], [5.34, 4.94, 14.14], [1.61, 8.11, 14.39], [2.51, 5.41, 14.36], [3.44, 2.77, 14.3], [-1.23, 8.68, 14.36], [-0.31, 5.92, 14.52], [0.57, 3.3, 14.45], [-3.11, 6.57, 14.41], [-2.19, 3.9, 14.41], [8.12, 4.38, 14.31], [-5.96, 7.12, 14.26], [4.41, 7.66, 14.35], [3.76, 4.37, 15.77], [0.01, 7.63, 15.88], [0.94, 4.9, 15.91], [1.88, 2.21, 15.81], [-2.81, 8.2, 15.83], [-1.88, 5.47, 15.91], [-0.97, 2.74, 15.85], [-4.7, 6.02, 15.81], [5.62, 6.55, 15.8], [6.57, 3.84, 15.76], [1.88, 9.79, 15.79], [2.83, 7.07, 15.83], [5.32, 4.92, 17.22], [1.57, 8.18, 17.29], [2.51, 5.46, 17.28], [3.44, 2.75, 17.26], [-1.26, 8.72, 17.27], [-0.32, 6.0, 17.33], [0.62, 3.28, 17.3], [-3.14, 6.56, 17.28], [-2.21, 3.83, 17.28], [8.13, 4.37, 17.25], [-5.96, 7.09, 17.25], [4.38, 7.63, 17.26], [3.75, 4.38, 18.71], [-0.0, 7.64, 18.75], [0.94, 4.92, 18.74], [1.88, 2.2, 18.72], [-2.83, 8.19, 18.73], [-1.89, 5.46, 18.74], [-0.96, 2.74, 18.72], [-4.71, 6.01, 18.72], [5.62, 6.55, 18.7], [6.56, 3.84, 18.71], [1.87, 9.8, 18.73], [2.81, 7.09, 18.74], [5.3, 4.92, 20.15], [1.55, 8.18, 20.24], [2.5, 5.47, 20.19], [3.43, 2.75, 20.18], [-1.27, 8.72, 20.19], [-0.32, 6.01, 20.2], [0.62, 3.29, 20.17], [-3.15, 6.56, 20.17], [-2.21, 3.84, 20.16], [8.12, 4.37, 20.17], [-5.97, 7.09, 20.18], [4.37, 7.64, 20.17], [0.02, 7.46, 13.28]], "top_of_the_easiest_route_A": [[1.67, 10.32, 25.23], [-2.22, 3.85, 25.54], [-4.14, 7.26, 25.21], [1.7, 3.81, 25.21], [-0.37, 7.23, 25.24], [5.19, 3.73, 25.2], [3.33, 7.01, 25.23], [-0.28, 9.35, 25.7], [5.3, 6.03, 25.63], [-5.94, 5.94, 25.7], [-0.35, 2.76, 25.63], [-2.2, 6.02, 25.65], [3.42, 2.76, 26.13], [1.46, 6.03, 25.7], [7.32, 3.99, 0.1], [-3.95, 4.06, 0.1], [1.69, 0.74, 0.13], [-0.13, 4.01, 0.1], [-2.02, 7.27, 0.14], [3.58, 4.04, 0.13], [1.71, 7.27, 0.1], [3.73, 4.38, 21.62], [-0.01, 7.63, 21.68], [0.94, 4.9, 21.61], [1.87, 2.2, 21.62], [-2.83, 8.19, 21.63], [-1.88, 5.46, 21.58], [-0.97, 2.74, 21.58], [-4.71, 6.03, 21.6], [5.61, 6.57, 21.57], [6.53, 3.84, 21.6], [1.85, 9.8, 21.67], [2.8, 7.1, 21.67], [5.26, 4.99, 23.02], [1.55, 8.18, 23.33], [2.44, 5.46, 23.11], [3.42, 2.76, 23.17], [-1.25, 8.77, 23.11], [-0.32, 5.97, 23.08], [0.57, 3.22, 23.02], [-3.07, 6.56, 23.03], [-2.21, 3.84, 23.08], [8.09, 4.4, 23.07], [-5.94, 7.06, 23.11], [4.4, 7.66, 23.07], [-5.71, 5.16, 1.58], [-0.08, 1.9, 1.57], [-1.94, 5.16, 1.58], [3.73, 1.94, 1.79], [1.79, 5.17, 1.58], [-0.07, 8.42, 1.58], [5.56, 5.17, 1.57], [1.82, 7.35, 2.34], [7.45, 4.09, 2.33], [-3.81, 4.09, 2.34], [1.8, 0.83, 2.36], [-0.06, 4.08, 2.34], [-1.9, 7.32, 2.38], [3.7, 4.14, 2.38], [1.82, 9.52, 3.13], [-1.93, 3.01, 3.13], [-3.8, 6.26, 3.14], [1.83, 3.02, 3.14], [-0.02, 6.25, 3.14], [5.6, 3.02, 3.14], [3.72, 6.3, 3.14], [-3.7, 4.17, 4.65], [-5.56, 7.43, 4.67], [0.06, 4.16, 4.65], [-1.8, 7.42, 4.68], [3.83, 4.18, 4.68], [1.94, 7.43, 4.66], [7.59, 4.17, 4.64], [3.83, 6.36, 5.43], [1.96, 9.61, 5.42], [-1.81, 3.09, 5.42], [-3.67, 6.35, 5.43], [1.96, 3.1, 5.43], [0.09, 6.32, 5.43], [5.72, 3.1, 5.42], [3.86, 8.53, 6.19], [0.09, 2.03, 6.17], [-1.78, 5.27, 6.2], [3.85, 2.02, 6.17], [1.99, 5.28, 6.22], [0.09, 8.52, 6.14], [5.72, 5.28, 6.18], [-1.7, 3.18, 7.7], [-3.54, 6.43, 7.72], [2.1, 3.2, 7.72], [0.22, 6.4, 7.72], [5.86, 3.17, 7.69], [3.94, 6.43, 7.71], [2.13, 9.71, 7.7], [5.82, 5.37, 8.48], [4.0, 8.6, 8.5], [0.22, 2.15, 8.49], [-1.65, 5.34, 8.52], [3.98, 2.12, 8.45], [2.11, 5.35, 8.56], [0.29, 8.58, 8.41], [-3.51, 4.28, 9.29], [-5.4, 7.54, 9.21], [0.24, 4.31, 9.32], [-1.62, 7.56, 9.17], [4.0, 4.28, 9.31], [2.15, 7.52, 9.3], [7.73, 4.26, 9.06], [0.36, 2.24, 10.74], [-1.55, 5.42, 10.77], [4.04, 2.18, 10.69], [2.21, 5.41, 10.83], [0.39, 8.68, 10.67], [5.97, 5.42, 10.72], [4.06, 8.64, 10.74], [7.92, 4.35, 11.27], [-3.36, 4.34, 11.74], [-5.33, 7.59, 11.5], [0.32, 4.49, 11.84], [-1.5, 7.71, 11.41], [4.06, 4.24, 11.8], [2.38, 7.55, 11.79], [-1.43, 3.08, 12.23], [-3.5, 6.52, 11.93], [2.1, 3.22, 12.19], [0.41, 6.71, 12.18], [6.16, 3.43, 12.18], [4.21, 6.37, 12.17], [2.12, 9.8, 12.22], [5.2, 4.85, 14.3], [1.48, 8.13, 14.34], [2.4, 5.42, 14.15], [3.34, 2.74, 14.36], [-1.3, 8.62, 14.4], [-0.45, 5.92, 14.43], [0.51, 3.28, 14.34], [-3.24, 6.38, 14.53], [-2.34, 3.8, 14.44], [8.04, 4.33, 14.24], [-5.99, 7.09, 14.38], [4.29, 7.62, 14.37], [3.67, 4.35, 15.78], [-0.06, 7.59, 15.86], [0.86, 4.89, 15.79], [1.81, 2.2, 15.82], [-2.89, 8.13, 15.86], [-1.97, 5.41, 15.94], [-1.03, 2.71, 15.81], [-4.8, 5.98, 15.9], [5.53, 6.5, 15.85], [6.49, 3.79, 15.79], [1.81, 9.78, 15.79], [2.72, 7.05, 15.78], [5.25, 4.89, 17.25], [1.5, 8.15, 17.27], [2.44, 5.44, 17.23], [3.38, 2.73, 17.27], [-1.31, 8.69, 17.28], [-0.37, 5.98, 17.3], [0.56, 3.27, 17.26], [-3.2, 6.52, 17.33], [-2.26, 3.79, 17.3], [8.08, 4.34, 17.24], [-6.03, 7.07, 17.28], [4.3, 7.6, 17.28], [3.7, 4.36, 18.71], [-0.04, 7.62, 18.74], [0.9, 4.9, 18.72], [1.83, 2.19, 18.72], [-2.87, 8.17, 18.74], [-1.92, 5.44, 18.74], [-0.99, 2.72, 18.72], [-4.76, 5.99, 18.74], [5.58, 6.53, 18.72], [6.53, 3.82, 18.71], [1.82, 9.78, 18.73], [2.76, 7.07, 18.73], [5.28, 4.91, 20.16], [1.53, 8.17, 20.23], [2.47, 5.46, 20.18], [3.41, 2.75, 20.19], [-1.29, 8.71, 20.19], [-0.34, 6.0, 20.19], [0.59, 3.28, 20.16], [-3.17, 6.55, 20.18], [-2.23, 3.82, 20.17], [8.1, 4.36, 20.17], [-5.99, 7.08, 20.19], [4.34, 7.63, 20.18], [7.14, 10.57, 13.1]]}, "notes_on_the_results": {"doubts": ["For O as an interstitial, at the interface: at its highest point in either direction the two sides have sheared by 0.6 Å, which one defect couldn't do to a wide interface, so that barrier may depend on the cell's width."]}, "run_times": ["search for forms and paths on the learned potential PET-MAD, 2 runs (97 to 190 atoms): 44 to 13,223 s each on 16 vCPUs (AMD EPYC, Intel Xeon).", "r²SCAN relaxations of forms, paths and saddles in the DFT code, 20 runs (97 to 190 atoms): 305 to 4,367 s each on 8 vCPUs (AMD EPYC, AMD EPYC 9755, Intel Xeon).", "r²SCAN relaxations of forms, paths and saddles in the DFT code, in which at least one calculation stopped for want of memory, 25 runs: 464 to 4,786 s each on 8 vCPUs (AMD EPYC, Intel Xeon).", "r²SCAN relaxations of forms, paths and saddles in the DFT code, 25 runs (190 atoms): 447 to 4,297 s each on 16 vCPUs (AMD EPYC, AMD EPYC 9755, Intel Xeon).", "search for forms and paths on the learned potential PET-MAD, 14 runs (97 to 190 atoms): 4 to 4,213 s each on 8 vCPUs (AMD EPYC, Intel Xeon).", "r²SCAN single point, with a search for lower electronic states, in the DFT code, 13 runs (190 atoms): 71 to 97 s each on one H100.", "PBEsol stresses of the perfect crystal, for its lattice, in the DFT code (3 atoms): 6 s on 16 vCPUs (AMD EPYC).", "PBEsol single point, with a search for lower electronic states, in the DFT code, 5 runs (189 to 190 atoms): 30 to 51 s each on one H100.", "RPBE stresses of the perfect crystal, for its lattice, in the DFT code (3 atoms): 6 s on 16 vCPUs (AMD EPYC).", "RPBE single point, with a search for lower electronic states, in the DFT code, 5 runs (189 to 190 atoms): 34 to 47 s each on one H100.", "r²SCAN single point, with a search for lower electronic states, in the DFT code (189 atoms): 2,313 s on 16 vCPUs (Intel Xeon).", "r²SCAN relaxations of forms, paths and saddles in the DFT code (97 atoms): 1,607 s on 32 vCPUs (Intel Xeon).", "r²SCAN single point, with a search for lower electronic states, in the DFT code, 3 runs (96 to 97 atoms): 495 to 1,584 s each on 8 vCPUs (AMD EPYC, Intel Xeon).", "PBEsol single point, with a search for lower electronic states, in the DFT code, 3 runs (96 to 97 atoms): 276 to 330 s each on 8 vCPUs (AMD EPYC, Intel Xeon).", "RPBE single point, with a search for lower electronic states, in the DFT code, 3 runs (96 to 97 atoms): 205 to 306 s each on 8 vCPUs (AMD EPYC, Intel Xeon)."]}